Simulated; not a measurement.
{"material": "P-6m2 WC(10-10) on P6₃mc CdSe(11-20)", "family": "metals on semiconductors and insulators", "design": {"substrate": "CdSe", "film": "WC", "fit": 1}, "method": "One abrupt interface between two stoichiometric slabs in vacuum, at 0 K, with the film strained to the substrate. Indices are on the axes of each space group's standard setting. Each crystal was relaxed beforehand in r²SCAN+rVV10 in VASP. The learned potential PET-MAD ranked its faces and endings, and with D3 chose the arrangement, and but for magnetic metals and some other magnets set the film's thinning and inner displacements and each slab's far face, which DFT holds as they are. r²SCAN+rVV10 in our DFT code (PAW, 480 eV, dipole correction) relaxed up to 6 Å on each side of the interface, and the same atoms of each slab alone, for up to three pairs of endings. The values are those of the pair with the highest work of separation less the cost of its two cuts, which is the potential's less what the bare slabs gain in DFT. Band edges are those of the unstrained bulk crystals in HSE06, plus any spin–orbit shift from r²SCAN in VASP, lined up by the atoms' potentials in each slab's middle, and followed to the interface along any field there.", "check_against_measurements": {"summary": "The barriers were compared with published measurements on 249 pairs, whatever face was measured and with a pair's two barriers related by its measured gap, and were 0.45 eV off for electrons and 0.53 for holes (root mean square), with the largest misses on wide gaps. Their differences between two substrates under one metal beat predicting none, though for electrons only narrowly without the gaps of over 5 eV, but those between two metals on one substrate didn't: they were 0.44 eV off against 0.38, though 70% of those measured at 0.2 eV or more had the right sign. The works were compared with those of 62 pairs, mostly from liquid drops on ceramics or glass and then raised by 28% (the median by which the solid metals' calculated surface energies exceed their liquids' measured surface tensions), and were 0.76 J/m² too high on average, most of all on nitrides, SiC and diamond, and their differences were worse than predicting none (1.04 against 0.54 J/m²). The dipole is unchecked. Where two metals' barriers were calculated to differ by 0.65 eV or more, the measured difference was typically a third of that, so a ranking of metals is the calculation's, and may not hold in real contacts. The 25 electron barriers that were calculated at 0.6 eV or less, with 1.5 eV or more for holes, were 0.5 eV too low on average. About a fifth of the library was added after this comparison: most of its magnets, ordered alloys and semimetals, every crystal of over 24 atoms, and those with Pr, Nd or a noble gas. Eleven electron barriers with those metals, seven of them Cr's, were then 0.77 eV off, or 0.43 without Cr on BN, which was 2.2 eV too low. Three more were stopped unfinished.", "properties": {"electron barrier": {"bar": "missed, with an error in a change of substrate of 0.63 eV, against a bar of 0.40 and 1.31 for predicting no change", "least_change_taken_as_resolved": "0.65 eV"}, "hole barrier": {"bar": "missed, with an error in a change of substrate of 0.80 eV, against a bar of 0.40 and 1.71 for predicting no change", "least_change_taken_as_resolved": "0.8 eV"}}, "failed": {"a barrier's change between two metals on one substrate": "an error of 0.44 eV, against a bar of 0.40 and 0.38 for predicting no change", "work of separation": "an error in a change of 1.04 J/m², against a bar of 0.45 and 0.54 for predicting no change"}}, "known_limit": "Against measurements of liquid metals on crystals with a gap, this method's works of separation did worse than predicting no change. They are those of ideal, clean faces, and can be many times the measured ones, above all on diamond, SiC and nitrides.", "warnings": ["Nothing tests how far the two crystals would react in time, or whether this interface could be grown. Other faces, endings or oxygen contents can give very different values."], "caution": "Some of these results are doubtful; see the notes after them.", "substrate": {"formula": "CdSe", "space_group": "P6_3mc", "lattice_lengths_A": [4.328, 4.328, 7.049], "face": "(11-20)", "cells_in_the_ending": 1, "outer_planes_before_relaxing": "Cd₂Se₂, Cd₂Se₂ at 2.2 Å", "on_the_relaxed_bare_face": "each element's outermost atom lies at a depth of 0.0 Å for Se and 0.7 Å for Cd", "hse06_gap_eV": 1.46, "r2scan_rvv10_gap_without_spin_orbit_coupling_eV": 1.08, "spin_orbit_coupling_included": true, "bare_ionisation_energy_eV": 6.15, "bare_electron_affinity_eV": 4.69}, "film": {"formula": "WC", "space_group": "P-6m2", "lattice_lengths_A": [2.905, 2.905, 2.833], "face": "(10-10)", "cells_in_the_ending": 1, "outer_planes_before_relaxing": "C, W at 0.8 Å, C at 2.5 Å", "on_the_relaxed_bare_face": "each element's outermost atom lies at a depth of 0.0 Å for C and 0.6 Å for W", "note": "The lattice lengths are the unstrained crystal's, and the bare levels the strained film's.", "bare_work_function_eV": 5.48}, "fit": "13 cells of WC(10-10) on 2 of CdSe(11-20), with [1-212] along [1-101], in 105.7 Å² and 218 atoms; the film is strained by +1.4% and −2.6% in the plane and +0.4% along its normal", "values": {"electron_barrier_eV": 0.04, "hole_barrier_eV": 1.41, "work_of_separation_J_per_m2": 0.75, "shortest_distance_across_A": 1.99, "interface_dipole_eV": 0.74}, "standard_errors": {"electron_barrier_eV": 0.2, "hole_barrier_eV": 0.2, "interface_dipole_eV": 0.2}, "definitions": {"electron_barrier_eV": "The substrate's conduction edge less the Fermi level.", "hole_barrier_eV": "The Fermi level less the substrate's valence edge.", "work_of_separation_J_per_m2": "The energy to part the interface into two relaxed slabs, with the film still strained.", "shortest_distance_across_A": "The shortest distance between an atom of the substrate and one of the film.", "interface_dipole_eV": "How far joining raises the film's levels against the substrate's, from where a common vacuum level puts them.", "standard_errors": "Rough allowances for tied endings, a field in a slab, charge in r²SCAN's bands or a semimetal's gap on the k-mesh. They aren't statistical, and leave out the method's own error."}, "search": ["the learned potential PET-MAD, with D3's dispersion, relaxed 32 placings, and has a work of separation of 0.62 J/m² for this one", "CdSe ends, before relaxing and in one cell of its face, in Cd₂Se₂, Cd₂Se₂ at 2.2 Å", "WC ends, before relaxing and in one cell of its face, in C, W at 0.8 Å, C at 2.5 Å"], "other_endings": [], "bonding": "shortest distance across 1.99 Å (C–Se, the film's atom first); contacts within 1.17 times their covalent radii and 0.7 Å of both atoms' shortest: C–Se 1.9 per nm² at 1.99–2.00 Å, C–Cd 2.8 per nm² at 2.21–2.40 Å, W–Se 1.9 per nm² at 2.89–2.94 Å, W–Cd 1.9 per nm² at 2.95–2.98 Å", "structure": {"cell_A": [[7.049, 7.497, 0.0], [-7.049, 7.497, 0.0], [0.0, 0.0, 48.0]], "symbols": "Cd Cd Se Se Cd Cd Se Se Cd Cd Se Se Cd Cd Se Se Cd Cd Se Se Cd Cd Se Se Cd Cd Se Se Cd Cd Se Se Cd Cd Se Se Cd Cd Se Se Cd Cd Se Se Cd Cd Se Se Cd Cd Se Se Cd Cd Se Se Cd Cd Se Se Cd Cd Se Se Cd Cd Se Se Cd Cd Se Se Cd Cd Se Se Cd Cd Se Se Cd Cd Se Se Cd Cd Se Se W C W C W C W C W C W C W C W C W C W C W C W C W C W C W C W C W C W C W C W C W C W C W C W C W C W C W C W C W C W C W C W C W C W C W C W C W C W C W C W C W C W C W C W C W C W C W C W C W C W C W C W C W C W C W C W C W C W C W C W C W C W C W C W C W C", "substrate_atoms": 88, "positions_from_the_learned_potential_A": [[-0.38, 12.06, 7.42], [-3.91, 10.42, 7.42], [4.26, 5.13, 6.72], [0.74, 2.36, 6.72], [-0.02, 8.74, 8.96], [3.5, 6.25, 8.96], [-2.7, 8.77, 9.06], [0.82, 6.22, 9.06], [-0.03, 12.48, 11.24], [-3.56, 10.01, 11.24], [4.36, 5.01, 11.17], [0.84, 2.48, 11.17], [-0.0, 8.75, 13.36], [3.52, 6.25, 13.36], [-2.65, 8.75, 13.36], [0.87, 6.25, 13.36], [-0.0, 12.5, 15.52], [-3.53, 10.0, 15.52], [4.39, 5.0, 15.52], [0.87, 2.5, 15.52], [-0.0, 8.75, 17.69], [3.52, 6.25, 17.69], [-2.65, 8.75, 17.69], [0.87, 6.25, 17.69], [-0.0, 12.5, 19.85], [-3.53, 10.0, 19.85], [4.39, 5.0, 19.85], [0.87, 2.5, 19.85], [-0.0, 8.75, 22.01], [3.52, 6.25, 22.01], [-2.65, 8.75, 22.01], [0.87, 6.25, 22.01], [-0.02, 12.47, 24.13], [-3.56, 10.05, 24.1], [4.38, 5.02, 24.22], [0.85, 2.51, 24.21], [0.06, 8.8, 26.39], [3.49, 6.22, 26.42], [-2.57, 8.61, 26.1], [0.89, 6.3, 26.27], [0.17, 12.72, 28.47], [-3.32, 9.56, 28.3], [-2.57, 12.2, 28.39], [1.04, 2.68, 28.39], [-0.38, 4.56, 7.42], [3.14, 10.42, 7.42], [-2.79, 5.13, 6.72], [0.74, 9.86, 6.72], [-0.02, 1.24, 8.96], [-3.55, 6.25, 8.96], [4.35, 8.77, 9.06], [0.82, 13.71, 9.06], [-0.03, 4.98, 11.24], [3.49, 10.01, 11.24], [-2.69, 5.01, 11.17], [0.84, 9.98, 11.17], [-0.0, 1.25, 13.36], [-3.53, 6.25, 13.36], [4.39, 8.75, 13.36], [0.87, 13.74, 13.36], [-0.0, 5.0, 15.52], [3.52, 10.0, 15.52], [-2.65, 5.0, 15.52], [0.87, 10.0, 15.52], [-0.0, 1.25, 17.69], [-3.53, 6.25, 17.69], [4.39, 8.75, 17.69], [0.87, 13.74, 17.69], [-0.0, 5.0, 19.85], [3.52, 10.0, 19.85], [-2.65, 5.0, 19.85], [0.87, 10.0, 19.85], [-0.0, 1.25, 22.01], [-3.53, 6.25, 22.01], [4.39, 8.75, 22.01], [0.87, 13.74, 22.01], [-0.03, 4.99, 24.14], [3.5, 9.97, 24.16], [-2.66, 4.95, 24.14], [0.87, 10.0, 24.17], [-0.04, 1.28, 26.38], [-3.59, 6.19, 26.27], [4.41, 8.66, 26.29], [0.85, 13.82, 26.27], [0.08, 5.3, 28.48], [3.76, 9.91, 28.45], [-2.56, 4.93, 28.26], [1.06, 10.15, 28.32], [3.64, 9.38, 41.28], [2.01, 8.23, 40.55], [3.37, 7.94, 38.84], [2.28, 9.67, 37.98], [3.64, 9.38, 36.3], [2.01, 8.23, 35.45], [3.37, 7.93, 33.77], [2.28, 9.67, 32.93], [3.65, 9.37, 31.26], [2.03, 8.21, 30.62], [3.09, 6.5, 41.28], [1.47, 5.35, 40.55], [2.82, 5.06, 38.84], [1.74, 6.79, 37.98], [3.1, 6.5, 36.3], [1.47, 5.34, 35.45], [2.83, 5.05, 33.76], [1.74, 6.78, 32.94], [3.09, 6.52, 31.21], [1.47, 5.33, 30.53], [1.47, 12.84, 41.28], [-0.16, 11.69, 40.55], [1.2, 11.4, 38.84], [0.11, 13.13, 37.98], [1.47, 12.84, 36.3], [-0.16, 11.69, 35.45], [1.2, 11.39, 33.76], [0.11, 13.13, 32.94], [1.48, 12.84, 31.24], [-0.18, 11.7, 30.59], [0.93, 9.96, 41.28], [-0.7, 8.81, 40.55], [0.65, 8.52, 38.84], [-0.43, 10.25, 37.98], [0.93, 9.96, 36.3], [-0.7, 8.8, 35.45], [0.66, 8.52, 33.77], [-0.42, 10.25, 32.93], [0.93, 9.94, 31.15], [-0.72, 8.79, 30.63], [0.38, 7.07, 41.28], [-1.24, 5.92, 40.55], [0.11, 5.63, 38.84], [-0.97, 7.36, 37.98], [0.38, 7.07, 36.3], [-1.24, 5.92, 35.45], [0.11, 5.63, 33.77], [-0.97, 7.36, 32.95], [0.4, 7.08, 31.23], [-1.21, 5.94, 30.59], [-0.16, 4.19, 41.28], [-1.79, 3.04, 40.55], [-0.43, 2.75, 38.84], [-1.52, 4.48, 37.98], [-0.16, 4.19, 36.3], [-1.78, 3.04, 35.45], [-0.42, 2.74, 33.77], [-1.52, 4.47, 32.92], [-0.17, 4.19, 31.24], [-1.77, 3.0, 30.54], [-0.7, 1.31, 41.28], [4.72, 7.65, 40.55], [6.08, 7.36, 38.84], [4.99, 9.09, 37.98], [-0.7, 1.31, 36.3], [4.72, 7.65, 35.45], [6.08, 7.36, 33.77], [5.0, 9.1, 32.94], [-0.71, 1.28, 31.2], [4.72, 7.65, 30.6], [-1.24, 13.42, 41.28], [4.18, 4.77, 40.55], [-1.51, 11.98, 38.84], [4.45, 6.21, 37.98], [-1.24, 13.42, 36.3], [4.18, 4.77, 35.45], [-1.51, 11.97, 33.77], [4.45, 6.2, 32.93], [-1.22, 13.45, 31.23], [4.2, 4.78, 30.39], [-1.79, 10.53, 41.28], [-3.41, 9.38, 40.55], [-2.06, 9.09, 38.84], [-3.14, 10.82, 37.98], [-1.78, 10.53, 36.3], [-3.41, 9.38, 35.45], [-2.06, 9.09, 33.77], [-3.14, 10.83, 32.92], [-1.76, 10.52, 31.24], [-3.42, 9.38, 30.52], [-2.33, 7.65, 41.28], [-3.96, 6.5, 40.55], [-2.6, 6.21, 38.84], [-3.68, 7.94, 37.98], [-2.33, 7.65, 36.3], [-3.95, 6.5, 35.45], [-2.6, 6.2, 33.77], [-3.68, 7.94, 32.94], [-2.32, 7.65, 31.23], [-3.96, 6.52, 30.63], [-2.87, 4.77, 41.28], [2.55, 11.11, 40.55], [3.91, 10.82, 38.84], [-4.23, 5.06, 37.98], [-2.87, 4.77, 36.3], [2.55, 11.11, 35.45], [3.91, 10.82, 33.76], [-4.22, 5.05, 32.93], [-2.87, 4.78, 31.15], [2.56, 11.11, 30.59], [2.55, 3.61, 41.28], [0.92, 2.46, 40.55], [-4.77, 9.67, 38.84], [1.2, 3.9, 37.98], [2.55, 3.61, 36.3], [0.93, 2.46, 35.45], [-4.77, 9.67, 33.76], [1.2, 3.89, 32.92], [2.56, 3.62, 31.22], [0.93, 2.45, 30.39], [-5.04, 8.23, 41.28], [0.38, 14.57, 40.55], [-5.31, 6.79, 38.84], [0.65, 1.02, 37.98], [-5.04, 8.23, 36.3], [0.38, 14.57, 35.45], [-5.31, 6.79, 33.77], [0.66, 1.02, 32.92], [-5.03, 8.2, 31.21], [0.39, 14.55, 30.53]], "relaxed_positions_A": [[-0.38, 12.06, 7.42], [-3.91, 10.42, 7.42], [4.26, 5.13, 6.72], [0.74, 2.36, 6.72], [-0.02, 8.74, 8.96], [3.5, 6.25, 8.96], [-2.7, 8.77, 9.06], [0.82, 6.22, 9.06], [-0.03, 12.48, 11.24], [-3.56, 10.01, 11.24], [4.36, 5.01, 11.17], [0.84, 2.48, 11.17], [-0.0, 8.75, 13.36], [3.52, 6.25, 13.36], [-2.65, 8.75, 13.36], [0.87, 6.25, 13.36], [-0.0, 12.5, 15.52], [-3.53, 10.0, 15.52], [4.39, 5.0, 15.52], [0.87, 2.5, 15.52], [-0.0, 8.75, 17.69], [3.52, 6.25, 17.69], [-2.65, 8.75, 17.69], [0.87, 6.25, 17.69], [-0.0, 12.5, 19.85], [-3.53, 10.0, 19.85], [4.39, 5.0, 19.85], [0.87, 2.5, 19.85], [-0.0, 8.75, 22.01], [3.52, 6.25, 22.01], [-2.65, 8.75, 22.01], [0.87, 6.25, 22.01], [-0.06, 12.47, 24.13], [-3.61, 10.09, 24.08], [4.36, 5.04, 24.24], [0.82, 2.42, 24.26], [-0.04, 8.69, 26.23], [3.48, 6.31, 26.44], [-2.66, 8.63, 26.08], [0.89, 6.24, 26.2], [0.09, 12.34, 28.38], [-3.35, 9.57, 28.33], [-2.66, 12.24, 28.42], [1.01, 2.66, 28.43], [-0.38, 4.56, 7.42], [3.14, 10.42, 7.42], [-2.79, 5.13, 6.72], [0.74, 9.86, 6.72], [-0.02, 1.24, 8.96], [-3.55, 6.25, 8.96], [4.35, 8.77, 9.06], [0.82, 13.71, 9.06], [-0.03, 4.98, 11.24], [3.49, 10.01, 11.24], [-2.69, 5.01, 11.17], [0.84, 9.98, 11.17], [-0.0, 1.25, 13.36], [-3.53, 6.25, 13.36], [4.39, 8.75, 13.36], [0.87, 13.74, 13.36], [-0.0, 5.0, 15.52], [3.52, 10.0, 15.52], [-2.65, 5.0, 15.52], [0.87, 10.0, 15.52], [-0.0, 1.25, 17.69], [-3.53, 6.25, 17.69], [4.39, 8.75, 17.69], [0.87, 13.74, 17.69], [-0.0, 5.0, 19.85], [3.52, 10.0, 19.85], [-2.65, 5.0, 19.85], [0.87, 10.0, 19.85], [-0.0, 1.25, 22.01], [-3.53, 6.25, 22.01], [4.39, 8.75, 22.01], [0.87, 13.74, 22.01], [-0.03, 4.9, 24.12], [3.52, 9.96, 24.18], [-2.66, 4.94, 24.11], [0.88, 10.01, 24.14], [-0.02, 1.15, 26.49], [-3.6, 6.18, 26.25], [4.44, 8.72, 26.33], [0.83, 13.69, 26.31], [0.18, 5.34, 28.51], [3.63, 10.12, 28.39], [-2.48, 5.05, 28.26], [0.98, 9.84, 28.29], [3.66, 9.41, 41.27], [2.03, 8.26, 40.54], [3.39, 7.97, 38.83], [2.31, 9.7, 37.97], [3.66, 9.41, 36.29], [2.04, 8.26, 35.45], [3.39, 7.96, 33.77], [2.3, 9.7, 32.93], [3.67, 9.42, 31.26], [2.06, 8.24, 30.58], [3.12, 6.53, 41.27], [1.49, 5.38, 40.54], [2.85, 5.09, 38.83], [1.76, 6.82, 37.97], [3.12, 6.53, 36.29], [1.5, 5.37, 35.45], [2.85, 5.08, 33.76], [1.77, 6.81, 32.94], [3.1, 6.55, 31.22], [1.48, 5.35, 30.52], [1.49, 12.87, 41.27], [-0.13, 11.72, 40.54], [1.22, 11.43, 38.83], [0.14, 13.16, 37.97], [1.5, 12.87, 36.29], [-0.13, 11.72, 35.45], [1.22, 11.43, 33.76], [0.14, 13.16, 32.94], [1.49, 12.87, 31.23], [-0.14, 11.75, 30.58], [0.95, 9.99, 41.27], [-0.68, 8.84, 40.54], [0.68, 8.55, 38.83], [-0.41, 10.28, 37.97], [0.95, 9.99, 36.29], [-0.67, 8.83, 35.45], [0.68, 8.55, 33.77], [-0.4, 10.28, 32.92], [0.95, 9.98, 31.18], [-0.71, 8.82, 30.63], [0.41, 7.1, 41.27], [-1.22, 5.95, 40.54], [0.14, 5.66, 38.83], [-0.95, 7.39, 37.97], [0.41, 7.1, 36.29], [-1.22, 5.95, 35.45], [0.14, 5.66, 33.77], [-0.95, 7.39, 32.95], [0.41, 7.12, 31.26], [-1.17, 5.97, 30.64], [-0.13, 4.22, 41.27], [-1.76, 3.07, 40.54], [-0.4, 2.78, 38.83], [-1.49, 4.51, 37.97], [-0.13, 4.22, 36.29], [-1.76, 3.07, 35.45], [-0.4, 2.78, 33.77], [-1.5, 4.51, 32.93], [-0.14, 4.21, 31.26], [-1.75, 3.04, 30.58], [-0.68, 1.34, 41.27], [4.74, 7.68, 40.54], [6.1, 7.39, 38.83], [5.02, 9.12, 37.97], [-0.67, 1.34, 36.29], [4.75, 7.68, 35.45], [6.1, 7.39, 33.77], [5.02, 9.12, 32.95], [-0.68, 1.32, 31.24], [4.74, 7.68, 30.62], [-1.22, 13.45, 41.27], [4.2, 4.8, 40.54], [-1.49, 12.01, 38.83], [4.47, 6.24, 37.97], [-1.22, 13.45, 36.29], [4.21, 4.8, 35.45], [-1.49, 12.01, 33.76], [4.47, 6.24, 32.92], [-1.21, 13.47, 31.26], [4.21, 4.81, 30.41], [-1.76, 10.56, 41.27], [-3.39, 9.41, 40.54], [-2.03, 9.12, 38.83], [-3.12, 10.85, 37.97], [-1.76, 10.56, 36.29], [-3.38, 9.41, 35.45], [-2.03, 9.13, 33.76], [-3.12, 10.86, 32.91], [-1.75, 10.56, 31.24], [-3.38, 9.43, 30.53], [-2.3, 7.68, 41.27], [-3.93, 6.53, 40.54], [-2.57, 6.24, 38.83], [-3.66, 7.97, 37.97], [-2.3, 7.68, 36.29], [-3.93, 6.53, 35.45], [-2.57, 6.24, 33.77], [-3.66, 7.98, 32.94], [-2.29, 7.68, 31.25], [-3.94, 6.56, 30.59], [-2.84, 4.8, 41.27], [2.58, 11.14, 40.54], [3.93, 10.85, 38.83], [-4.2, 5.09, 37.97], [-2.84, 4.8, 36.29], [2.58, 11.14, 35.45], [3.93, 10.85, 33.76], [-4.19, 5.09, 32.92], [-2.85, 4.81, 31.18], [2.59, 11.13, 30.58], [2.58, 3.64, 41.27], [0.95, 2.49, 40.54], [-4.74, 9.7, 38.83], [1.22, 3.93, 37.97], [2.58, 3.64, 36.29], [0.95, 2.49, 35.45], [-4.74, 9.7, 33.76], [1.23, 3.92, 32.91], [2.57, 3.65, 31.22], [0.95, 2.47, 30.41], [-5.01, 8.26, 41.27], [0.41, 14.6, 40.54], [-5.28, 6.82, 38.83], [0.68, 1.05, 37.97], [-5.01, 8.26, 36.29], [0.41, 14.6, 35.45], [-5.28, 6.82, 33.77], [0.68, 1.05, 32.92], [-5.0, 8.23, 31.23], [0.4, 14.6, 30.61]], "largest_force_eV_per_A": 0.05}, "notes_on_the_results": {"warnings": ["The Fermi level has reached r²SCAN's own conduction band, whose carriers hold it back, so the barriers are less sure. The edges are read just behind the relaxed atoms."]}, "run_times": ["structure search with the learned potential PET-MAD and D3 (218 atoms): 411 s on 16 vCPUs (AMD EPYC).", "r²SCAN+rVV10 potentials and edges of a bulk crystal in our DFT code (4 atoms): 6 s on 16 vCPUs (AMD EPYC).", "HSE06 band edges of a bulk crystal in our DFT code (4 atoms): 26 s on 16 vCPUs (Intel Xeon).", "r²SCAN+rVV10 relaxation of a slab in our DFT code, 3 runs (88 to 218 atoms): 66 to 1,381 s each on 16 vCPUs (AMD EPYC).", "r²SCAN+rVV10 single point of a slab in our DFT code (218 atoms): 492 s on 60 vCPUs (AMD EPYC).", "r²SCAN+rVV10 single point of a slab in our DFT code, 2 runs (88 to 130 atoms): 64 to 332 s each on 16 vCPUs (AMD EPYC)."]}